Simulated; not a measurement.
{"property": "how strain changes a point defect's energies", "host": "orthorhombic Si2N2O", "formula": "Si2N2O", "defect": "O on a site of N paired with an interstitial H", "symbol": "O_N–H_i", "method": "Plane-wave PAW DFT, in a supercell of 160 sites with one k-point away from Γ, Gaussian smearing of 0.01 eV and no symmetry, at 0 K and without vibrations, dispersion or spin–orbit coupling. Each charge starts from its own lowest site, structure and spin, which a search of many sites, rebonded shapes and random moves had found in r²SCAN and HSE06, without strain and with an older build. HSE06 relaxed the atoms to 0.005 eV/Å without strain, and to 0.01 at each strain of the series. DD-r²SCAN and r²SCAN each moved the atoms again, without strain. Each method has its own lattice and elastic constants, and its cutoff's middle is 510 eV in HSE06, 570 eV in DD-r²SCAN and 570 eV in r²SCAN. DD-r²SCAN is a dielectric-dependent global hybrid on r²SCAN, whose 31.1% of exact exchange is the inverse of r²SCAN's optical permittivity. Each relaxed cell was searched for lower electronic states. A strained one starts from the unstrained structure and magnetic order, so another form may come lower under strain. Dipoles come from the stress less the perfect supercell's, averaged over the defect's own symmetry.", "known_error": "Against measurements, and as a share of their mean size, HSE06 missed the volumes of 12 dopants in Si, Ge, GaAs and diamond by 20% on average, the pressure shifts of 16 levels in Si, Ge, GaAs and InP by 19%, and the traceless dipoles of 6 defects in Si and diamond by 26%, with every clear sign right. Most of those levels' shifts are largely the band's own. No other host was checked, and so no oxide or nitride.", "definitions": "Strain and stress are positive in tension. The conventional cell's a lies along x and its b in the plane of x and y, and tensors are listed as xx, yy, zz, yz, xz and xy. The elastic dipole is minus the formation energy's slope in the strain, with the atoms' chemical potentials fixed. The relaxation volume is that energy's slope in the pressure, where 1 Å³ is 6.24 meV/GPa. It's the crystal's change of volume at a fixed number of sites. An atom's listed neighbours are only its nearest, and may leave out bonds that are over about a tenth longer. Under biaxial strain the crystal is a film on the named plane with a free face, and under uniaxial stress a bar along the named direction with free sides, both by linear elasticity. The values hold only for the printed form and its copies under the host's symmetry. Any form on an unlike site or along an unlike bond wasn't strained, though it can lie close in energy and have slopes of the other sign.", "notes": ["By the search it can also take the charge -2 and +2, at which it wasn't strained."], "host_crystal": {"space_group": "Cmc2_1", "a_b_c_Å": {"HSE06": [8.887, 5.506, 4.857], "DD-r²SCAN": [8.832, 5.474, 4.829], "r²SCAN": [8.885, 5.501, 4.856]}, "volume_per_atom_Å3": {"HSE06": 11.88, "DD-r²SCAN": 11.67, "r²SCAN": 11.87}, "bulk_modulus_GPa": {"HSE06": 143, "DD-r²SCAN": 147, "r²SCAN": 134}, "elastic_constants_in_HSE06_GPa": {"C11": 337, "C12": 91, "C13": 59, "C22": 260, "C23": 39, "C33": 337, "C44": 143, "C55": 64, "C66": 80}, "band_gap_eV": {"HSE06": 6.59, "DD-r²SCAN": 8.2, "r²SCAN": 5.63}, "gap_under_pressure_meV_per_GPa": {"HSE06": 57.8, "DD-r²SCAN": 63.2, "r²SCAN": 66.4}}, "states": [{"charge": 0, "net_spin_μB": 0, "structure_in_HSE06": {"point_group_within_0.1_Å": "1", "in_words": "One H lies between the sites, with 1 Si at 1.46 Å. One O has 2 Si at 1.62 to 1.63 Å, and lies 0.44 Å from a site of O, which in the perfect crystal has 2 neighbours at a mean 1.62 Å. One O has 2 Si at 1.63 Å, and lies 0.21 Å from a site of N, which in the perfect crystal has 3 neighbours at a mean 1.72 Å. A site of Si, which in the perfect crystal has 4 neighbours at a mean 1.70 Å, is empty, with 1 O at 1.66 Å, 2 N at 1.72 Å and 1 O at 1.93 Å from its middle. In all, the count of empty sites is 1, and that of guests and atoms off their own sites 4.", "nearest_atoms_Å": ["O -1.05 0.26 -0.38", "H -0.65 -1.75 0.80", "Si 0.11 -0.58 0.35", "O 1.04 1.84 -0.83", "Si 1.89 2.96 -0.01", "Si -2.64 0.25 -0.02", "Si 0.56 1.86 -2.39", "N 1.38 -1.15 -0.69", "N 0.84 0.21 1.73"]}, "Bader_charges_and_volumes_in_HSE06": "H -0.71 e and 9.6 Å³; O -1.69 e and 15.3 Å³; O -1.68 e and 15.4 Å³; the perfect host's N -2.39 e and 17.4 Å³; the perfect host's O -1.69 e and 17.7 Å³; the perfect host's Si +3.24 e and 3.0 Å³", "elastic_dipole_eV": {"HSE06": [2.6, 7.2, -0.2, -5.8, 0.9, -3.5], "DD-r²SCAN": [2.7, 7.6, -0.2, -6.0, 1.0, -3.9], "r²SCAN": [2.8, 7.6, -0.1, -5.8, 0.9, -3.7]}, "relaxation_volume_Å3": {"HSE06": 4.0, "DD-r²SCAN": 4.1, "r²SCAN": 4.7}, "slopes_of_the_formation_energy": {"meV_per_%_of_biaxial_strain": {"(0 0 1)": {"HSE06": -98, "DD-r²SCAN": -103, "r²SCAN": -104}}, "meV_per_%_of_strain_under_uniaxial_stress": {"[1 0 0]": {"HSE06": -2, "DD-r²SCAN": -3, "r²SCAN": -5}}}}], "agreement_of_the_methods": "Each of the defect's volumes and slopes has 3 methods. Of the 2 that aren't close to zero, they agree on every sign, and their range is a median 11% of the largest size.", "series_in_HSE06": {"hydrostatic_pressure": {"volume_change_%": [-1.5, 0.0, 1.5], "pressure_GPa": [2.08, 0.0, -2.21], "band_gap_eV": [6.716, 6.587, 6.467], "charge_0": {"change_in_formation_energy_meV": [56, 0, -53], "mean_distance_from_H_to_its_1_nearest_Si_Å": [1.459, 1.461, 1.462], "mean_distance_from_O_to_its_2_nearest_Si_Å": [1.625, 1.628, 1.631]}}, "biaxial_strain_on_(0 0 1)": {"strain_%": [-2.0, -1.0, 0.0, 1.0, 2.0], "stress_GPa": [-6.86, -3.59, 0.0, 3.87, 7.85], "volume_change_per_unit_strain": 1.71, "band_gap_eV": [6.892, 6.735, 6.587, 6.447, 6.306], "charge_0": {"change_in_formation_energy_meV": [209, 101, 0, -102, -213], "mean_distance_from_H_to_its_1_nearest_Si_Å": [1.458, 1.46, 1.461, 1.462, 1.462], "mean_distance_from_O_to_its_2_nearest_Si_Å": [1.62, 1.623, 1.628, 1.632, 1.636]}}, "uniaxial_stress_along_[1 0 0]": {"strain_%": [-1.0, 0.0, 1.0], "stress_GPa": [-2.97, 0.0, 3.0], "volume_change_per_unit_strain": 0.53, "band_gap_eV": [6.659, 6.587, 6.501], "charge_0": {"change_in_formation_energy_meV": [1, 0, -4], "mean_distance_from_H_to_its_1_nearest_Si_Å": [1.461, 1.461, 1.461], "mean_distance_from_O_to_its_2_nearest_Si_Å": [1.624, 1.628, 1.631]}}}, "run_times": ["HSE06 relaxation and search for lower states of the perfect supercell, in the DFT code (160 atoms): 24 s on one H200.", "HSE06 relaxation and search for lower states, in the DFT code (161 atoms): 29 s on one H100.", "HSE06 relaxations and searches for lower states under strain of the perfect supercell, in the DFT code, 3 runs (160 atoms): 44 to 80 s each on one H200.", "HSE06 relaxations and searches for lower states under strain, in the DFT code (161 atoms): 183 s on one H100.", "DD-r²SCAN relaxation and search for lower states of the perfect supercell, in the DFT code (160 atoms): 47 s on one H200.", "DD-r²SCAN relaxation and search for lower states, in the DFT code (161 atoms): 35 s on one H100.", "r²SCAN relaxation and search for lower states of the perfect supercell, in the DFT code (160 atoms): 101 s on 8 vCPUs (AMD EPYC).", "r²SCAN relaxation and search for lower states, in the DFT code (161 atoms): 205 s on 8 vCPUs (Intel Xeon)."]}